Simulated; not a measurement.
{"formula": "Ba3PoO6", "space_group": "P2_1/c", "property": "Bader charges", "method": {"name": "r²SCAN, with Bader's analysis of the density", "program": "our DFT code", "known_error": "In our tests on over 100 crystals, our DFT code's and VASP's mean charges of an element differed by 0.01 e in the median, and by about 0.3 e at most, in perchlorates, where our DFT code's match a calculation with all the electrons."}, "notes": ["A Bader charge is not an oxidation state: in a salt it's usually smaller, and in an alloy it also counts how the atoms share the space.", "Our own script averages the atoms' charges, and gives any maximum of the density on a bond between two like atoms of a non-metal or metalloid to those atoms.", "The values leave out spin–orbit coupling.", "The remaining notes are on the crystal's structure and ground state.", "Nearly all the compounds of Po from which the hull is built are copies of like elements' compounds, so a missing competing phase is likelier than usual."], "caution": "The crystal's structure or ground state is in some doubt; see the notes after the results.", "values": {"mean_charges_e": {"Ba": 1.59, "Po": 2.96, "O": -1.29}, "mean_basin_volumes_Å3": {"Ba": 24.4, "Po": 11.8, "O": 16.0}}, "structure": {"cell": {"a": 6.291, "b": 6.415, "c": 10.896, "beta": 124.69}, "sites": [["Ba", "2a", 0, 0, 0], ["Ba", "4e", 0.2604, 0.0377, 0.7491], ["Po", "2d", 0.5, 0, 0.5], ["O", "4e", 0.1888, 0.0396, 0.2824], ["O", "4e", 0.2831, 0.684, 0.0432], ["O", "4e", 0.3825, 0.2413, 0.0591]], "relaxed_in": "r²SCAN", "starting_structure": "a guess, made by putting other elements into another crystal's structure, with its cell estimated from like compounds, by learned potentials and a fit to DFT's volumes"}, "ground_state": {"method": "r²SCAN", "program": "our DFT code", "energy_above_hull_meV_per_atom": 0, "magnetic_order": "none"}, "notes_on_the_results": {"notes": ["The remaining notes are on the crystal's structure and ground state.", "An estimate puts this formula's other structure higher. It rests on a stored DFT result in our DFT code's r²SCAN+rVV10, shifted by a fit to the scale of our DFT code's r²SCAN. Only the shift depends on a structure that a learned potential relaxed.", "Spin–orbit coupling narrows the gap in r²SCAN little, if at all. In our tests on such compounds of Pb, Bi or Po, that gap was typically 20 to 30% narrower than HSE06's, which may itself be too wide."]}, "run_times": {"this_property": ["Our DFT code, r²SCAN single point with Bader charges (20 atoms, 120 k-points): 25 s on 16 vCPUs (Intel Xeon)."]}}